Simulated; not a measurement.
{"formula": "KMo2O2F9", "space_group": "P2/c", "property": "band gap", "method": {"name": "HSE06, without phonons or spin–orbit coupling, but for the values that name the coupling", "program": "dft"}, "notes": ["Coordinates of k are in the reciprocal axes of the conventional cell."], "values": {"band_gap_eV": 5.38, "gap_type": "direct", "valence_top_at": "zone-boundary point k = (0, 0.5, 0)", "conduction_bottom_at": "zone-boundary point k = (0, 0.5, 0)", "least_direct_gap_eV": 5.38, "band_gap_with_spin_orbit_eV": 5.37}, "structure": {"cell": {"a": 5.377, "b": 4.974, "c": 14.894, "beta": 105.19}, "sites": [["K", "2e", 0, 0.1536, 0.25], ["Mo", "4g", 0.36, 0.264, 0.6098], ["O", "4g", 0.251, 0.3918, 0.504], ["F", "2f", 0.5, 0.9012, 0.25], ["F", "4g", 0.1058, 0.3888, 0.6647], ["F", "4g", 0.1832, 0.0624, 0.0938], ["F", "4g", 0.3499, 0.0827, 0.9042], ["F", "4g", 0.4301, 0.4525, 0.3345]], "relaxed_in": "r²SCAN+rVV10", "starting_structure": "a guess, made by putting other elements into another crystal's structure, and relaxing or resizing it with learned potentials"}, "ground_state": {"method": "r²SCAN+rVV10", "program": "dft", "energy_above_hull_meV_per_atom": 0, "band_gap_eV": 4.04, "magnetic_order": "none"}, "notes_on_the_results": {"notes": ["The gap with spin–orbit coupling is HSE06's, less the 0.01 eV that the coupling takes from the gap in r²SCAN on this structure."], "on_the_method": {"known_error": "In our tests on 35 oxides of early transition metals to which it gave over 4 eV, HSE06's gap was always wider than the measured one, mostly an edge of absorption, by 1.0 eV on average."}}, "run_times": {"this_property": ["HSE06 single point with band energies (28 atoms, 18 k-points, bands at 6 k-points): 39 s on 16 vCPUs (Intel Xeon).", "r²SCAN single point (28 atoms, 32 k-points): 84 s on 4 vCPUs (Intel Xeon).", "r²SCAN single point (28 atoms, 100 k-points): 19 s on 16 vCPUs (Intel Xeon).", "r²SCAN single point with band energies, 3 runs (28 atoms, 32 k-points): from 10 s (bands at 31 k-points) to 27 s (bands at 81 k-points) on 16 vCPUs (Intel Xeon), summing to 49 s.", "r²SCAN+SOC single point with band energies (28 atoms, 32 k-points, with a search for the band edges over many further k-points): 26 s on 16 vCPUs (Intel Xeon).", "Together these used 41 vCPU-minutes.", "Of these, the runs added for a study of the band edges with spin–orbit coupling (methods run: r²SCAN, r²SCAN+SOC) used 31 vCPU-minutes.", "A calculation may also rest on runs that weren't added for it."]}}